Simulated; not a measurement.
{"material": "4H SiC(10-10) on Pm-3m Ca₃SnO(100)", "family": "junctions of semiconductors and insulators", "design": {"substrate": "Ca3SnO", "film": "SiC 4H", "fit": 1}, "method": "One abrupt interface between two stoichiometric slabs in vacuum, at 0 K, with the film strained to the substrate. Indices are on the axes of each space group's standard setting. Each crystal was relaxed beforehand in r²SCAN+rVV10 in VASP. The learned potential PET-MAD ranked its faces and endings, and with D3 chose the arrangement, and but for magnetic metals and some other magnets set the film's thinning and inner displacements and each slab's far face, which DFT holds as they are. r²SCAN+rVV10 in our DFT code (PAW, 480 eV, dipole correction) relaxed up to 6 Å on each side of the interface, and the same atoms of each slab alone, for up to three pairs of endings. The values are those of the pair with the highest work of separation less the cost of its two cuts, which is the potential's less what the bare slabs gain in DFT. Band edges are those of the unstrained bulk crystals in HSE06, plus any spin–orbit shift from r²SCAN in VASP, lined up by the atoms' potentials in each slab's middle, and followed to the interface along any field there.", "check_against_measurements": {"summary": "The valence offsets were compared with published measurements on 103 pairs, whatever face was measured, and the conduction offsets on 40, many of them derived from measured gaps. They were 0.91 and 0.93 eV off (root mean square). Half of the valence offsets were within 0.38 eV, but 19 missed by over 1 eV, and the worst by 3.9 eV. Sorted afterwards, those with a face that is said to be made neutral by a partly filled plane, or with a warning of a field, did no better than predicting no change, and those with a gap of over 6 eV were about 1.2 eV off. The work and the dipole are unchecked. About a fifth of the library was added after this comparison: most of its magnets, ordered alloys and semimetals, every crystal of over 24 atoms, and those with Pr, Nd or a noble gas.", "properties": {"valence offset": {"bar": "missed, with a mean error in a change of 0.92 eV, against a bar of 0.35 and 1.76 for predicting no change", "least_change_taken_as_resolved": "0.95 eV"}, "conduction offset": {"bar": "missed, with a mean error in a change of 0.70 eV, against a bar of 0.35 and 1.42 for predicting no change", "least_change_taken_as_resolved": "0.95 eV"}}}, "warnings": ["Nothing tests how far the two crystals would react in time, or whether this interface could be grown. Other faces, endings or oxygen contents can give very different values."], "caution": "Some of these results are doubtful; see the notes after them.", "substrate": {"formula": "Ca3SnO", "space_group": "Pm-3m", "lattice_lengths_A": [4.809, 4.809, 4.809], "face": "(100)", "cells_in_the_ending": 2, "outer_planes_before_relaxing": "Ca₂O, Ca₂Sn₂ at 2.4 Å", "on_the_relaxed_bare_face": "each element's outermost atom lies at a depth of 0.0 Å for O, 0.0 Å for Ca and 2.1 Å for Sn", "hse06_gap_eV": 0.24, "r2scan_rvv10_gap_without_spin_orbit_coupling_eV": 0.12, "spin_orbit_coupling_included": true, "bare_ionisation_energy_eV": 1.55, "bare_electron_affinity_eV": 1.31}, "film": {"formula": "SiC", "space_group": "P6_3mc (4H)", "lattice_lengths_A": [3.074, 3.074, 10.063], "face": "(10-10)", "cells_in_the_ending": 1, "outer_planes_before_relaxing": "SiC, Si₂C₂ at 0.9 Å, SiC at 1.8 Å, SiC at 2.7 Å", "on_the_relaxed_bare_face": "each element's outermost atom lies at a depth of 0.0 Å for C and 0.0 Å for Si", "note": "The lattice lengths are the unstrained crystal's, and the bare levels the strained film's.", "hse06_gap_eV": 3.14, "r2scan_rvv10_gap_without_spin_orbit_coupling_eV": 2.57, "spin_orbit_coupling_included": false, "bare_ionisation_energy_eV": 6.23, "bare_electron_affinity_eV": 3.09}, "fit": "3 cells of SiC(10-10) on 4 of Ca₃SnO(100), with [1-210] along [001], in 92.5 Å² and 268 atoms; the film is strained by +4.3% and −4.4% in the plane and −0.3% along its normal", "values": {"valence_offset_eV": -2.33, "conduction_offset_eV": 0.57, "work_of_separation_J_per_m2": 2.08, "shortest_distance_across_A": 1.67, "interface_dipole_eV": 2.35, "alignment": "straddling (type I), with the lower conduction edge in Ca₃SnO and the higher valence edge in Ca₃SnO"}, "standard_errors": {}, "definitions": {"valence_offset_eV": "The film's valence edge less the substrate's.", "conduction_offset_eV": "The film's conduction edge less the substrate's.", "work_of_separation_J_per_m2": "The energy to part the interface into two relaxed slabs, with the film still strained.", "shortest_distance_across_A": "The shortest distance between an atom of the substrate and one of the film.", "interface_dipole_eV": "How far joining raises the film's levels against the substrate's, from where a common vacuum level puts them."}, "search": ["the learned potential PET-MAD, with D3's dispersion, relaxed 30 placings, and has a work of separation of 2.31 J/m² for this one", "Ca₃SnO(100) is made neutral by a partly filled outer plane, and ends, before relaxing and in 2 cells of its face, in Ca₂O, Ca₂Sn₂ at 2.4 Å", "SiC ends, before relaxing and in one cell of its face, in SiC, Si₂C₂ at 0.9 Å, SiC at 1.8 Å, SiC at 2.7 Å"], "other_endings": [], "bonding": "shortest distance across 1.67 Å (Si–O, the film's atom first); contacts within 1.17 times their covalent radii and 0.7 Å of both atoms' shortest: Si–O 2.2 per nm² at 1.67–1.70 Å, C–Ca 14.1 per nm² at 2.43–2.92 Å, Si–Ca 11.9 per nm² at 2.68–3.29 Å", "structure": {"cell_A": [[0.0, 9.618, 0.0], [-9.618, 0.0, 0.0], [0.0, 0.0, 56.0]], "symbols": "Ca Ca O Ca Sn Ca Sn Ca Ca O Ca Ca O Ca Sn Ca Sn Ca Ca O Ca Ca O Ca Sn Ca Sn Ca Ca O Ca Ca O Ca Sn Ca Sn Ca Ca O Ca Ca O Ca Sn Ca Sn Ca Ca O Ca Ca O Ca Sn Ca Sn Ca Ca O Ca Ca O Ca Sn Ca Sn Ca Ca O Ca Ca O Ca Sn Ca Sn Ca Ca O Ca Ca O Ca Sn Ca Sn Ca Ca O Ca Ca O Ca Sn Ca Sn Ca Ca O Si C Si Si C C Si C Si C Si Si C C Si C Si C Si Si C C Si C Si C Si Si C C Si C Si C Si Si C C Si C Si C Si Si C C Si C Si C Si Si C C Si C Si C Si Si C C Si C Si C Si Si C C Si C Si C Si Si C C Si C Si C Si Si C C Si C Si C Si Si C C Si C Si C Si Si C C Si C Si C Si Si C C Si C Si C Si Si C C Si C Si C Si Si C C Si C Si C Si Si C C Si C Si C Si Si C C Si C Si C Si Si C C Si C Si C Si Si C C Si C Si C Si Si C C Si C", "substrate_atoms": 100, "positions_from_the_learned_potential_A": [[-0.24, 2.4, 6.92], [-2.87, 9.61, 6.88], [-2.35, 2.41, 6.87], [-2.69, 2.4, 9.15], [-0.01, 0.0, 8.99], [-6.95, 2.4, 9.1], [-4.83, 9.62, 9.33], [-0.01, 2.41, 11.43], [-2.39, 0.0, 11.56], [-2.39, 2.4, 11.58], [-4.81, 2.41, 11.64], [-7.23, 0.0, 11.52], [-7.23, 2.4, 11.5], [-2.4, 2.4, 13.94], [0.0, 0.0, 13.94], [-7.21, 2.4, 13.94], [-4.81, 0.0, 13.94], [0.0, 2.4, 16.35], [-2.4, 0.0, 16.35], [-2.4, 2.4, 16.35], [-4.81, 2.4, 16.35], [-7.21, 0.0, 16.35], [-7.21, 2.4, 16.35], [-2.4, 2.4, 18.75], [0.0, 0.0, 18.75], [-7.21, 2.4, 18.75], [-4.81, 0.0, 18.75], [0.0, 2.4, 21.16], [-2.4, 0.0, 21.16], [-2.4, 2.4, 21.16], [-4.81, 2.4, 21.16], [-7.21, 0.0, 21.16], [-7.21, 2.4, 21.16], [-2.4, 2.4, 23.56], [0.0, 0.0, 23.56], [-7.21, 2.4, 23.56], [-4.81, 0.0, 23.56], [-0.07, 2.4, 26.04], [-2.46, 0.01, 26.08], [-2.38, 2.39, 25.81], [-4.72, 2.39, 26.01], [-7.25, 9.6, 26.02], [-7.24, 2.44, 25.97], [-2.11, 2.78, 29.28], [-0.21, 0.05, 28.33], [-7.16, 2.74, 28.32], [-4.97, 9.53, 28.17], [-4.61, 1.41, 30.73], [-7.56, 0.38, 30.07], [-6.92, 2.54, 30.79], [-0.24, 7.21, 6.92], [-2.87, 4.8, 6.88], [-2.35, 7.22, 6.87], [-2.69, 7.21, 9.15], [-0.01, 4.81, 8.99], [-6.95, 7.21, 9.1], [-4.83, 4.81, 9.33], [-0.01, 7.22, 11.43], [-2.39, 4.81, 11.56], [-2.39, 7.21, 11.58], [-4.81, 7.21, 11.64], [-7.23, 4.81, 11.52], [-7.23, 7.21, 11.5], [-2.4, 7.21, 13.94], [0.0, 4.81, 13.94], [-7.21, 7.21, 13.94], [-4.81, 4.81, 13.94], [0.0, 7.21, 16.35], [-2.4, 4.81, 16.35], [-2.4, 7.21, 16.35], [-4.81, 7.21, 16.35], [-7.21, 4.81, 16.35], [-7.21, 7.21, 16.35], [-2.4, 7.21, 18.75], [0.0, 4.81, 18.75], [-7.21, 7.21, 18.75], [-4.81, 4.81, 18.75], [0.0, 7.21, 21.16], [-2.4, 4.81, 21.16], [-2.4, 7.21, 21.16], [-4.81, 7.21, 21.16], [-7.21, 4.81, 21.16], [-7.21, 7.21, 21.16], [-2.4, 7.21, 23.56], [0.0, 4.81, 23.56], [-7.21, 7.21, 23.56], [-4.81, 4.81, 23.56], [-0.04, 7.23, 26.02], [-2.35, 4.8, 26.01], [-2.37, 7.22, 25.9], [-4.77, 7.2, 26.01], [-7.2, 4.83, 25.86], [-7.27, 7.18, 25.95], [-2.17, 7.09, 28.89], [-9.52, 4.8, 28.53], [-7.28, 6.89, 28.57], [-4.67, 4.81, 28.07], [-4.86, 7.6, 30.69], [-5.56, 4.5, 30.81], [-6.92, 6.36, 30.84], [-5.14, 1.26, 49.1], [-6.86, 1.25, 49.13], [-7.62, 9.27, 48.59], [-2.44, 9.27, 48.3], [-9.44, 9.27, 48.35], [-4.3, 9.27, 48.61], [-0.22, 1.26, 47.54], [-2.08, 1.25, 47.47], [-5.11, 2.86, 46.64], [-6.94, 2.86, 46.65], [-7.47, 1.25, 45.77], [-2.67, 1.26, 45.72], [-9.31, 1.26, 45.72], [-4.51, 1.25, 45.79], [-0.25, 9.27, 44.89], [-2.12, 9.27, 44.89], [-5.08, 1.25, 43.96], [-6.93, 1.25, 43.95], [-7.48, 9.27, 43.08], [-2.67, 9.27, 43.12], [-9.33, 9.27, 43.1], [-4.52, 9.27, 43.1], [-0.27, 1.25, 42.24], [-2.12, 1.25, 42.26], [-5.08, 2.86, 41.31], [-6.93, 2.86, 41.29], [-7.48, 1.25, 40.43], [-2.67, 1.25, 40.47], [-9.33, 1.25, 40.45], [-4.52, 1.25, 40.44], [-0.27, 9.27, 39.59], [-2.12, 9.27, 39.6], [-5.08, 1.25, 38.65], [-6.93, 1.25, 38.64], [-7.48, 9.27, 37.78], [-2.67, 9.27, 37.81], [-9.33, 9.27, 37.8], [-4.52, 9.27, 37.79], [-0.27, 1.25, 36.93], [-2.12, 1.25, 36.95], [-5.09, 2.86, 36.03], [-6.94, 2.87, 35.97], [-7.5, 1.26, 35.15], [-2.67, 1.25, 35.15], [-9.34, 1.26, 35.12], [-4.52, 1.25, 35.2], [-0.29, 9.27, 34.26], [-2.13, 9.27, 34.26], [-5.1, 1.27, 33.45], [-6.96, 1.26, 33.38], [-7.48, 2.77, 32.38], [-2.74, 2.9, 32.51], [-9.32, 2.84, 32.33], [-4.56, 2.88, 32.62], [-0.46, 1.23, 31.61], [-2.24, 1.3, 31.62], [-5.14, 7.67, 49.1], [-6.86, 7.67, 49.13], [-7.62, 6.06, 48.59], [-2.44, 6.06, 48.3], [-9.44, 6.06, 48.35], [-4.3, 6.06, 48.61], [-0.22, 7.67, 47.54], [-2.08, 7.67, 47.47], [-5.11, 9.27, 46.64], [-6.94, 9.27, 46.65], [-7.47, 7.67, 45.77], [-2.67, 7.67, 45.72], [-9.31, 7.67, 45.72], [-4.51, 7.67, 45.79], [-0.25, 6.06, 44.89], [-2.12, 6.06, 44.89], [-5.08, 7.67, 43.96], [-6.93, 7.67, 43.95], [-7.48, 6.06, 43.08], [-2.67, 6.06, 43.12], [-9.33, 6.06, 43.1], [-4.52, 6.06, 43.1], [-0.27, 7.67, 42.24], [-2.12, 7.67, 42.26], [-5.08, 9.27, 41.31], [-6.93, 9.27, 41.29], [-7.48, 7.67, 40.43], [-2.67, 7.67, 40.47], [-9.33, 7.67, 40.45], [-4.52, 7.67, 40.44], [-0.27, 6.06, 39.59], [-2.12, 6.06, 39.6], [-5.08, 7.67, 38.65], [-6.93, 7.67, 38.64], [-7.48, 6.06, 37.78], [-2.67, 6.06, 37.81], [-9.33, 6.06, 37.8], [-4.52, 6.06, 37.79], [-0.27, 7.67, 36.93], [-2.12, 7.67, 36.95], [-5.08, 9.27, 36.03], [-6.94, 9.27, 35.99], [-7.5, 7.65, 35.16], [-2.67, 7.66, 35.15], [-9.34, 7.66, 35.12], [-4.51, 7.67, 35.2], [-0.29, 6.06, 34.23], [-2.12, 6.07, 34.27], [-5.08, 7.65, 33.45], [-6.95, 7.63, 33.41], [-7.43, 9.22, 32.62], [-2.76, 9.27, 32.43], [-9.33, 9.27, 32.4], [-4.6, 9.27, 32.56], [-0.44, 7.69, 31.66], [-2.23, 7.65, 31.54], [-5.14, 4.46, 49.1], [-6.86, 4.46, 49.13], [-7.62, 2.86, 48.59], [-2.44, 2.86, 48.3], [-9.44, 2.86, 48.35], [-4.3, 2.86, 48.61], [-0.22, 4.46, 47.54], [-2.08, 4.46, 47.47], [-5.11, 6.06, 46.64], [-6.94, 6.06, 46.65], [-7.47, 4.46, 45.77], [-2.67, 4.46, 45.72], [-9.31, 4.46, 45.72], [-4.51, 4.46, 45.79], [-0.25, 2.86, 44.89], [-2.12, 2.86, 44.89], [-5.08, 4.46, 43.96], [-6.93, 4.46, 43.95], [-7.48, 2.86, 43.08], [-2.67, 2.86, 43.12], [-9.33, 2.86, 43.1], [-4.52, 2.86, 43.1], [-0.27, 4.46, 42.24], [-2.12, 4.46, 42.26], [-5.08, 6.06, 41.31], [-6.93, 6.06, 41.29], [-7.48, 4.46, 40.43], [-2.67, 4.46, 40.47], [-9.33, 4.46, 40.45], [-4.52, 4.46, 40.44], [-0.27, 2.86, 39.59], [-2.12, 2.86, 39.6], [-5.08, 4.46, 38.65], [-6.93, 4.46, 38.64], [-7.48, 2.86, 37.78], [-2.67, 2.86, 37.81], [-9.33, 2.86, 37.8], [-4.52, 2.86, 37.79], [-0.27, 4.46, 36.93], [-2.12, 4.46, 36.95], [-5.08, 6.06, 36.03], [-6.94, 6.04, 35.98], [-7.49, 4.46, 35.06], [-2.67, 4.47, 35.16], [-9.32, 4.46, 35.09], [-4.52, 4.47, 35.21], [-0.28, 2.86, 34.22], [-2.12, 2.86, 34.3], [-5.07, 4.47, 33.45], [-6.95, 4.46, 33.21], [-7.48, 6.15, 32.39], [-2.75, 6.02, 32.43], [-9.33, 6.09, 32.36], [-4.56, 6.06, 32.59], [-0.38, 4.49, 31.47], [-2.16, 4.43, 31.65]], "relaxed_positions_A": [[-0.24, 2.4, 6.92], [-2.87, 9.61, 6.88], [-2.35, 2.41, 6.87], [-2.69, 2.4, 9.15], [-0.01, 0.0, 8.99], [-6.95, 2.4, 9.1], [-4.83, 9.62, 9.33], [-0.01, 2.41, 11.43], [-2.39, 0.0, 11.56], [-2.39, 2.4, 11.58], [-4.81, 2.41, 11.64], [-7.23, 0.0, 11.52], [-7.23, 2.4, 11.5], [-2.4, 2.4, 13.94], [0.0, 0.0, 13.94], [-7.21, 2.4, 13.94], [-4.81, 0.0, 13.94], [0.0, 2.4, 16.35], [-2.4, 0.0, 16.35], [-2.4, 2.4, 16.35], [-4.81, 2.4, 16.35], [-7.21, 0.0, 16.35], [-7.21, 2.4, 16.35], [-2.4, 2.4, 18.75], [0.0, 0.0, 18.75], [-7.21, 2.4, 18.75], [-4.81, 0.0, 18.75], [0.0, 2.4, 21.16], [-2.4, 0.0, 21.16], [-2.4, 2.4, 21.16], [-4.81, 2.4, 21.16], [-7.21, 0.0, 21.16], [-7.21, 2.4, 21.16], [-2.4, 2.4, 23.56], [0.0, 0.0, 23.56], [-7.21, 2.4, 23.56], [-4.81, 0.0, 23.56], [-0.07, 2.41, 25.98], [-2.46, 0.05, 26.09], [-2.39, 2.4, 25.8], [-4.73, 2.39, 26.03], [-7.22, 9.61, 25.97], [-7.24, 2.42, 25.96], [-2.17, 3.04, 29.29], [-0.19, 0.22, 28.5], [-7.23, 2.66, 28.34], [-5.0, 9.44, 28.12], [-4.54, 1.4, 30.59], [-7.45, 0.18, 30.18], [-6.93, 2.45, 30.74], [-0.24, 7.21, 6.92], [-2.87, 4.8, 6.88], [-2.35, 7.22, 6.87], [-2.69, 7.21, 9.15], [-0.01, 4.81, 8.99], [-6.95, 7.21, 9.1], [-4.83, 4.81, 9.33], [-0.01, 7.22, 11.43], [-2.39, 4.81, 11.56], [-2.39, 7.21, 11.58], [-4.81, 7.21, 11.64], [-7.23, 4.81, 11.52], [-7.23, 7.21, 11.5], [-2.4, 7.21, 13.94], [0.0, 4.81, 13.94], [-7.21, 7.21, 13.94], [-4.81, 4.81, 13.94], [0.0, 7.21, 16.35], [-2.4, 4.81, 16.35], [-2.4, 7.21, 16.35], [-4.81, 7.21, 16.35], [-7.21, 4.81, 16.35], [-7.21, 7.21, 16.35], [-2.4, 7.21, 18.75], [0.0, 4.81, 18.75], [-7.21, 7.21, 18.75], [-4.81, 4.81, 18.75], [0.0, 7.21, 21.16], [-2.4, 4.81, 21.16], [-2.4, 7.21, 21.16], [-4.81, 7.21, 21.16], [-7.21, 4.81, 21.16], [-7.21, 7.21, 21.16], [-2.4, 7.21, 23.56], [0.0, 4.81, 23.56], [-7.21, 7.21, 23.56], [-4.81, 4.81, 23.56], [-0.0, 7.21, 25.93], [-2.37, 4.78, 25.97], [-2.33, 7.24, 26.01], [-4.77, 7.2, 25.96], [-7.18, 4.81, 25.85], [-7.28, 7.18, 25.95], [-2.19, 7.17, 28.59], [-9.54, 4.81, 28.38], [-7.25, 6.86, 28.48], [-4.66, 4.84, 28.05], [-4.7, 7.48, 30.55], [-5.66, 4.47, 30.75], [-6.93, 6.44, 30.77], [-5.16, 1.24, 49.04], [-6.88, 1.24, 49.07], [-7.64, 9.25, 48.52], [-2.47, 9.25, 48.23], [-9.46, 9.25, 48.29], [-4.32, 9.25, 48.54], [-0.25, 1.24, 47.47], [-2.11, 1.24, 47.4], [-5.14, 2.84, 46.57], [-6.97, 2.84, 46.58], [-7.49, 1.24, 45.7], [-2.7, 1.24, 45.65], [-9.34, 1.24, 45.65], [-4.54, 1.24, 45.72], [-0.27, 9.25, 44.82], [-2.14, 9.25, 44.83], [-5.11, 1.24, 43.89], [-6.95, 1.24, 43.88], [-7.51, 9.25, 43.02], [-2.7, 9.25, 43.05], [-9.35, 9.25, 43.04], [-4.54, 9.25, 43.03], [-0.3, 1.24, 42.17], [-2.14, 1.24, 42.19], [-5.11, 2.84, 41.24], [-6.95, 2.84, 41.23], [-7.51, 1.24, 40.36], [-2.7, 1.24, 40.4], [-9.35, 1.24, 40.38], [-4.54, 1.24, 40.38], [-0.3, 9.25, 39.52], [-2.14, 9.25, 39.54], [-5.11, 1.24, 38.59], [-6.95, 1.24, 38.57], [-7.51, 9.25, 37.71], [-2.7, 9.25, 37.75], [-9.35, 9.25, 37.73], [-4.54, 9.25, 37.72], [-0.3, 1.24, 36.87], [-2.14, 1.24, 36.88], [-5.1, 2.84, 35.95], [-6.95, 2.86, 35.91], [-7.53, 1.26, 35.11], [-2.69, 1.24, 35.08], [-9.36, 1.24, 35.05], [-4.54, 1.23, 35.12], [-0.33, 9.25, 34.2], [-2.16, 9.25, 34.16], [-5.11, 1.25, 33.35], [-6.98, 1.26, 33.33], [-7.51, 2.76, 32.31], [-2.75, 2.88, 32.44], [-9.34, 2.82, 32.24], [-4.58, 2.86, 32.53], [-0.45, 1.22, 31.42], [-2.24, 1.29, 31.54], [-5.16, 7.65, 49.04], [-6.88, 7.65, 49.07], [-7.64, 6.05, 48.52], [-2.47, 6.05, 48.23], [-9.46, 6.05, 48.29], [-4.32, 6.05, 48.54], [-0.25, 7.65, 47.47], [-2.11, 7.65, 47.4], [-5.14, 9.25, 46.57], [-6.97, 9.25, 46.58], [-7.49, 7.65, 45.7], [-2.7, 7.65, 45.65], [-9.34, 7.65, 45.65], [-4.54, 7.65, 45.72], [-0.27, 6.05, 44.82], [-2.14, 6.05, 44.83], [-5.11, 7.65, 43.89], [-6.95, 7.65, 43.88], [-7.51, 6.05, 43.02], [-2.7, 6.05, 43.05], [-9.35, 6.05, 43.04], [-4.54, 6.05, 43.03], [-0.3, 7.65, 42.17], [-2.14, 7.65, 42.19], [-5.11, 9.25, 41.24], [-6.95, 9.25, 41.23], [-7.51, 7.65, 40.36], [-2.7, 7.65, 40.4], [-9.35, 7.65, 40.38], [-4.54, 7.65, 40.38], [-0.3, 6.05, 39.52], [-2.14, 6.05, 39.54], [-5.11, 7.65, 38.59], [-6.95, 7.65, 38.57], [-7.51, 6.05, 37.71], [-2.7, 6.05, 37.75], [-9.35, 6.05, 37.73], [-4.54, 6.05, 37.72], [-0.3, 7.65, 36.87], [-2.14, 7.65, 36.88], [-5.1, 9.25, 35.95], [-6.96, 9.25, 35.93], [-7.52, 7.62, 35.13], [-2.69, 7.64, 35.07], [-9.36, 7.64, 35.06], [-4.53, 7.66, 35.12], [-0.32, 6.04, 34.14], [-2.14, 6.05, 34.19], [-5.1, 7.63, 33.35], [-6.96, 7.61, 33.36], [-7.55, 9.22, 32.8], [-2.78, 9.26, 32.32], [-9.32, 9.25, 32.29], [-4.65, 9.25, 32.43], [-0.45, 7.66, 31.54], [-2.24, 7.63, 31.47], [-5.16, 4.44, 49.04], [-6.88, 4.44, 49.07], [-7.64, 2.84, 48.52], [-2.47, 2.84, 48.23], [-9.46, 2.84, 48.29], [-4.32, 2.84, 48.54], [-0.25, 4.44, 47.47], [-2.11, 4.44, 47.4], [-5.14, 6.05, 46.57], [-6.97, 6.05, 46.58], [-7.49, 4.44, 45.7], [-2.7, 4.44, 45.65], [-9.34, 4.44, 45.65], [-4.54, 4.44, 45.72], [-0.27, 2.84, 44.82], [-2.14, 2.84, 44.83], [-5.11, 4.44, 43.89], [-6.95, 4.44, 43.88], [-7.51, 2.84, 43.02], [-2.7, 2.84, 43.05], [-9.35, 2.84, 43.04], [-4.54, 2.84, 43.03], [-0.3, 4.44, 42.17], [-2.14, 4.44, 42.19], [-5.11, 6.05, 41.24], [-6.95, 6.05, 41.23], [-7.51, 4.44, 40.36], [-2.7, 4.44, 40.4], [-9.35, 4.44, 40.38], [-4.54, 4.44, 40.38], [-0.3, 2.84, 39.52], [-2.14, 2.84, 39.54], [-5.11, 4.44, 38.59], [-6.95, 4.44, 38.57], [-7.51, 2.84, 37.71], [-2.7, 2.84, 37.75], [-9.35, 2.84, 37.73], [-4.54, 2.84, 37.72], [-0.3, 4.44, 36.87], [-2.14, 4.44, 36.88], [-5.1, 6.05, 35.95], [-6.95, 6.02, 35.92], [-7.51, 4.44, 34.98], [-2.69, 4.45, 35.08], [-9.35, 4.44, 35.02], [-4.54, 4.44, 35.14], [-0.31, 2.84, 34.12], [-2.14, 2.84, 34.24], [-5.08, 4.45, 33.37], [-6.96, 4.45, 33.12], [-7.5, 6.15, 32.31], [-2.76, 5.99, 32.36], [-9.34, 6.07, 32.28], [-4.57, 6.03, 32.51], [-0.38, 4.47, 31.39], [-2.18, 4.41, 31.57]], "largest_force_eV_per_A": 0.076}, "notes_on_the_results": {"warnings": ["Ca₃SnO's bare levels, and so the dipole, are those of its partly filled plane, and may be far from a real surface's. So may the line-up, where the crystals hardly bond.", "r²SCAN all but closes Ca₃SnO's gap, so its edges are less sure.", "The joined cell has rearranged, moving an atom of Ca in Ca₃SnO by 1.6 Å, and another search could end elsewhere.", "The crystals have begun to react or mix, and the values include that. These atoms have lost at least half of their shortest bonds to their own crystal, and are bonded to the other: 1 Ca of Ca₃SnO (from O to C) and 1 Ca of Ca₃SnO (from O to Si)."]}, "run_times": ["structure search with the learned potential PET-MAD and D3 (268 atoms): 1,176 s on 16 vCPUs (AMD EPYC).", "r²SCAN+rVV10 potentials and edges of a bulk crystal in our DFT code, 2 runs (5 to 8 atoms): 4 to 9 s each on 16 vCPUs (AMD EPYC).", "HSE06 band edges of a bulk crystal in our DFT code, 2 runs (5 to 8 atoms): 6 to 8 s each on 16 vCPUs (AMD EPYC).", "r²SCAN+rVV10 relaxation of a slab in our DFT code, 3 runs (100 to 268 atoms): 82 to 3,132 s each on 16 vCPUs (AMD EPYC, Intel Xeon).", "r²SCAN+rVV10 single point of a slab in our DFT code, 3 runs (100 to 268 atoms): 35 to 400 s each on 16 vCPUs (AMD EPYC, Intel Xeon)."]}